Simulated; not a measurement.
{"material": "I4₁/a BaWO₄(001) on I-42m Cu₂HgGeS₄(001)", "family": "junctions of semiconductors and insulators", "design": {"substrate": "Cu2HgGeS4", "film": "BaWO4", "fit": 1}, "method": "One abrupt interface between two stoichiometric slabs in vacuum, at 0 K, with the film strained to the substrate. Indices are on the axes of each space group's standard setting. Each crystal was relaxed beforehand in r²SCAN+rVV10 in VASP. The learned potential PET-MAD ranked its faces and endings, and with D3 chose the arrangement, and but for magnetic metals and some other magnets set the film's thinning and inner displacements and each slab's far face, which DFT holds as they are. r²SCAN+rVV10 in our DFT code (PAW, 480 eV, dipole correction) relaxed up to 6 Å on each side of the interface, and the same atoms of each slab alone, for up to three pairs of endings. The values are those of the pair with the highest work of separation less the cost of its two cuts, which is the potential's less what the bare slabs gain in DFT. Band edges are those of the unstrained bulk crystals in HSE06, plus any spin–orbit shift from r²SCAN in VASP, lined up by the atoms' potentials in each slab's middle, and followed to the interface along any field there.", "check_against_measurements": {"summary": "The valence offsets were compared with published measurements on 103 pairs, whatever face was measured, and the conduction offsets on 40, many of them derived from measured gaps. They were 0.91 and 0.93 eV off (root mean square). Half of the valence offsets were within 0.38 eV, but 19 missed by over 1 eV, and the worst by 3.9 eV. Sorted afterwards, those with a face that is said to be made neutral by a partly filled plane, or with a warning of a field, did no better than predicting no change, and those with a gap of over 6 eV were about 1.2 eV off. The work and the dipole are unchecked. About a fifth of the library was added after this comparison: most of its magnets, ordered alloys and semimetals, every crystal of over 24 atoms, and those with Pr, Nd or a noble gas.", "properties": {"valence offset": {"bar": "missed, with a mean error in a change of 0.92 eV, against a bar of 0.35 and 1.76 for predicting no change", "least_change_taken_as_resolved": "0.95 eV"}, "conduction offset": {"bar": "missed, with a mean error in a change of 0.70 eV, against a bar of 0.35 and 1.42 for predicting no change", "least_change_taken_as_resolved": "0.95 eV"}}}, "warnings": ["Spin–orbit coupling may close or invert Cu₂HgGeS₄'s gap, which these edges don't allow for, so they may be out by a few tenths of an eV.", "Nothing tests how far the two crystals would react in time, or whether this interface could be grown. Other faces, endings or oxygen contents can give very different values."], "caution": "Some of these results are doubtful; see the notes after them.", "substrate": {"formula": "Cu2HgGeS4", "space_group": "I-42m", "lattice_lengths_A": [5.491, 5.491, 10.44], "face": "(001)", "cells_in_the_ending": 1, "outer_planes_before_relaxing": "Cu, S₂ at 1.2 Å, HgGe at 2.6 Å (the cut goes through a plane of Cu₂, and leaves it partly filled, with Cu)", "on_the_relaxed_bare_face": "each element's outermost atom lies at a depth of 0.0 Å for Cu, 0.1 Å for S, 1.5 Å for Hg and 1.6 Å for Ge", "hse06_gap_eV": 1.08, "r2scan_rvv10_gap_without_spin_orbit_coupling_eV": 0.31, "spin_orbit_coupling_included": true, "bare_ionisation_energy_eV": 5.49, "bare_electron_affinity_eV": 4.41}, "film": {"formula": "BaWO4", "space_group": "I4_1/a", "lattice_lengths_A": [5.609, 5.609, 12.56], "face": "(001)", "cells_in_the_ending": 1, "outer_planes_before_relaxing": "O₂, BaW at 1.0 Å, O₂ at 2.0 Å", "on_the_relaxed_bare_face": "each element's outermost atom lies at a depth of 0.0 Å for O, 0.9 Å for Ba and 1.0 Å for W", "note": "The lattice lengths are the unstrained crystal's, and the bare levels the strained film's.", "hse06_gap_eV": 6.22, "r2scan_rvv10_gap_without_spin_orbit_coupling_eV": 5.19, "spin_orbit_coupling_included": true, "bare_ionisation_energy_eV": 8.03, "bare_electron_affinity_eV": 1.82}, "fit": "1 cell of BaWO₄(001) on 1 of Cu₂HgGeS₄(001), with [010] along [100], in 30.2 Å² and 76 atoms; the film is strained by −2.1% and −2.1% in the plane and +1.0% along its normal", "values": {"valence_offset_eV": -3.3, "conduction_offset_eV": 1.83, "work_of_separation_J_per_m2": 0.65, "shortest_distance_across_A": 2.23, "interface_dipole_eV": -0.76, "alignment": "straddling (type I), with the lower conduction edge in Cu₂HgGeS₄ and the higher valence edge in Cu₂HgGeS₄"}, "standard_errors": {}, "definitions": {"valence_offset_eV": "The film's valence edge less the substrate's.", "conduction_offset_eV": "The film's conduction edge less the substrate's.", "work_of_separation_J_per_m2": "The energy to part the interface into two relaxed slabs, with the film still strained.", "shortest_distance_across_A": "The shortest distance between an atom of the substrate and one of the film.", "interface_dipole_eV": "How far joining raises the film's levels against the substrate's, from where a common vacuum level puts them."}, "search": ["the learned potential PET-MAD, with D3's dispersion, relaxed 32 placings, and has a work of separation of 0.67 J/m² for this one", "Cu₂HgGeS₄ ends, before relaxing and in one cell of its face, in Cu, S₂ at 1.2 Å, HgGe at 2.6 Å (the cut goes through a plane of Cu₂, and leaves it partly filled, with Cu)", "BaWO₄ ends, before relaxing and in one cell of its face, in O₂, BaW at 1.0 Å, O₂ at 2.0 Å"], "other_endings": [], "bonding": "shortest distance across 2.23 Å (O–Cu, the film's atom first); contacts within 1.17 times their covalent radii and 0.7 Å of both atoms' shortest: O–Cu 6.6 per nm² at 2.23–2.28 Å, Ba–S 6.6 per nm² at 3.41–3.42 Å", "structure": {"cell_A": [[5.491, 0.0, 0.0], [0.0, 5.491, 0.0], [0.0, 0.0, 57.6]], "symbols": "Cu S S Hg Ge S S Cu Cu S S Hg Ge S S Cu Cu S S Hg Ge S S Cu Cu S S Hg Ge S S Cu Cu S S Hg Ge S S Cu O O Ba W O O O O Ba W O O O O Ba W O O O O Ba W O O O O Ba W O O O O Ba W O O", "substrate_atoms": 40, "positions_from_the_learned_potential_A": [[0.0, 2.76, 6.95], [3.84, 1.44, 7.08], [1.67, 4.07, 7.08], [5.49, 5.49, 8.41], [2.75, 2.75, 8.54], [1.49, 1.5, 9.93], [4.0, 3.99, 9.94], [2.75, 5.49, 11.11], [0.0, 2.74, 11.12], [1.24, 4.26, 12.31], [4.26, 1.24, 12.31], [2.75, 2.75, 13.73], [0.0, 0.0, 13.73], [4.26, 4.26, 15.14], [1.24, 1.24, 15.14], [0.0, 2.75, 16.34], [2.75, 0.0, 16.34], [3.98, 1.51, 17.53], [1.51, 3.98, 17.53], [0.0, 0.0, 18.95], [2.75, 2.75, 18.95], [1.51, 1.51, 20.36], [3.98, 3.98, 20.36], [2.75, 0.0, 21.56], [0.0, 2.75, 21.56], [1.24, 4.26, 22.75], [4.26, 1.24, 22.75], [2.75, 2.75, 24.17], [0.0, 0.0, 24.17], [4.26, 4.26, 25.58], [1.24, 1.24, 25.58], [0.0, 2.75, 26.76], [2.74, 5.48, 26.79], [4.01, 1.5, 27.95], [1.47, 4.0, 27.97], [5.47, 0.02, 29.5], [2.74, 2.75, 29.32], [1.68, 1.43, 30.77], [3.84, 4.03, 30.77], [5.49, 2.71, 31.35], [0.75, 1.5, 50.65], [4.74, 3.95, 50.65], [2.74, 5.48, 49.74], [5.49, 2.73, 49.63], [1.32, 3.51, 48.69], [4.18, 1.94, 48.68], [4.23, 4.72, 47.54], [1.26, 0.74, 47.53], [2.75, 2.73, 46.52], [0.0, 5.47, 46.52], [4.71, 1.22, 45.5], [0.78, 4.24, 45.5], [3.53, 4.24, 44.38], [1.97, 1.22, 44.38], [0.0, 2.73, 43.35], [2.75, 5.47, 43.35], [3.98, 0.76, 42.33], [1.51, 4.69, 42.33], [1.51, 1.95, 41.2], [3.98, 3.51, 41.2], [0.0, 5.47, 40.18], [2.75, 2.73, 40.18], [1.97, 3.96, 39.16], [3.52, 1.49, 39.16], [0.78, 1.5, 38.03], [4.72, 3.96, 38.03], [2.75, 5.47, 37.04], [0.0, 2.73, 37.02], [1.25, 3.48, 35.98], [4.24, 1.98, 35.99], [4.16, 4.75, 34.83], [1.33, 0.71, 34.84], [2.75, 2.73, 33.79], [0.0, 5.48, 33.9], [4.81, 1.28, 32.88], [0.69, 4.19, 32.88]], "relaxed_positions_A": [[0.0, 2.76, 6.95], [3.84, 1.44, 7.08], [1.67, 4.07, 7.08], [5.49, 5.49, 8.41], [2.75, 2.75, 8.54], [1.49, 1.5, 9.93], [4.0, 3.99, 9.94], [2.75, 5.49, 11.11], [0.0, 2.74, 11.12], [1.24, 4.26, 12.31], [4.26, 1.24, 12.31], [2.75, 2.75, 13.73], [0.0, 0.0, 13.73], [4.26, 4.26, 15.14], [1.24, 1.24, 15.14], [0.0, 2.75, 16.34], [2.75, 0.0, 16.34], [3.98, 1.51, 17.53], [1.51, 3.98, 17.53], [0.0, 0.0, 18.95], [2.75, 2.75, 18.95], [1.51, 1.51, 20.36], [3.98, 3.98, 20.36], [2.75, 0.0, 21.56], [0.0, 2.75, 21.56], [1.24, 4.26, 22.75], [4.26, 1.24, 22.75], [2.75, 2.75, 24.17], [0.0, 0.0, 24.17], [4.26, 4.26, 25.58], [1.24, 1.24, 25.58], [0.0, 2.75, 26.77], [2.74, 5.49, 26.78], [4.0, 1.5, 27.96], [1.48, 3.99, 27.98], [5.48, 0.01, 29.48], [2.75, 2.74, 29.34], [1.68, 1.43, 30.79], [3.85, 4.03, 30.8], [5.49, 2.7, 31.35], [0.75, 1.51, 50.65], [4.74, 3.96, 50.65], [2.74, 5.48, 49.73], [5.49, 2.73, 49.63], [1.32, 3.52, 48.68], [4.18, 1.95, 48.68], [4.23, 4.73, 47.53], [1.26, 0.74, 47.53], [2.75, 2.73, 46.52], [0.0, 5.48, 46.52], [4.71, 1.22, 45.5], [0.78, 4.24, 45.5], [3.53, 4.24, 44.38], [1.97, 1.22, 44.37], [0.0, 2.73, 43.35], [2.75, 5.48, 43.35], [3.98, 0.76, 42.33], [1.51, 4.7, 42.33], [1.51, 1.95, 41.2], [3.98, 3.51, 41.2], [0.0, 5.48, 40.18], [2.75, 2.73, 40.18], [1.97, 3.97, 39.15], [3.52, 1.49, 39.16], [0.78, 1.5, 38.03], [4.72, 3.97, 38.03], [2.75, 5.48, 37.02], [0.0, 2.73, 37.01], [1.25, 3.49, 35.98], [4.25, 1.98, 35.98], [4.17, 4.73, 34.87], [1.32, 0.74, 34.88], [2.75, 2.73, 33.76], [0.0, 5.48, 33.93], [4.81, 1.26, 32.9], [0.7, 4.21, 32.9]], "largest_force_eV_per_A": 0.039}, "notes_on_the_results": {"known_limit": "Our DFT code often warns that a k-mesh, which is shifted off Γ, lacks the crystal's symmetry. For 107 bulk crystals with that warning, the HSE06 gaps were within 0.1 eV of VASP's. Its effect on the slabs is untested. ", "warnings": ["Cu₂HgGeS₄'s bare levels, and so the dipole, are those of its partly filled plane, and may be far from a real surface's. So may the line-up, where the crystals hardly bond."]}, "run_times": ["structure search with the learned potential PET-MAD and D3 (76 atoms): 194 s on 16 vCPUs (AMD EPYC).", "r²SCAN+rVV10 potentials and edges of a bulk crystal in our DFT code, 2 runs (8 to 12 atoms): 6 s each on 16 vCPUs (AMD EPYC).", "HSE06 band edges of a bulk crystal in our DFT code, 2 runs (8 to 12 atoms): 14 to 25 s each on 16 vCPUs (AMD EPYC, Intel Xeon).", "r²SCAN+rVV10 relaxation of a slab in our DFT code, 3 runs (36 to 76 atoms): 63 to 506 s each on 16 vCPUs (Intel Xeon).", "r²SCAN+rVV10 single point of a slab in our DFT code, 3 runs (36 to 76 atoms): 35 to 154 s each on 16 vCPUs (Intel Xeon)."]}